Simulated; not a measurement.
{"formula": "CsAgPuSe3", "space_group": "Cmcm", "property": "Bader charges", "method": {"name": "r²SCAN+rVV10, with Bader's analysis of the density", "program": "our DFT code", "known_error": "In our tests on over 100 crystals, our DFT code's and VASP's mean charges of an element differed by 0.01 e in the median, and by about 0.3 e at most, in perchlorates, where our DFT code's match a calculation with all the electrons."}, "notes": ["Sites are numbered by element in the order of the structure's list, and are given only where an element's atoms differ by 0.05 e or more.", "A Bader charge is not an oxidation state: in a salt it's usually smaller, and in an alloy it also counts how the atoms share the space.", "Our own script averages the atoms' charges, and gives any maximum of the density on a bond between two like atoms of a non-metal or metalloid to those atoms.", "The values leave out spin–orbit coupling.", "The remaining notes are on the crystal's structure and ground state.", "A partly filled 5f shell has several states in r²SCAN, and a calculation can end in one that is up to 0.1 eV per atom above the lowest, with another gap and another ranking of the magnetic orders.", "r²SCAN puts the filled 5f levels of plutonium too high and the empty ones too low, so the real gap may be much wider than r²SCAN's.", "r²SCAN+rVV10 can choose the wrong magnetic order, or give one to a crystal that really has none."], "caution": "The crystal's structure or ground state is in some doubt; see the notes after the results.", "structure": {"cell": {"a": 4.26, "b": 15.513, "c": 10.848}, "sites": [["Cs", "4c", 0, 0.2547, 0.25], ["Ag", "4c", 0, 0.5426, 0.25], ["Pu", "4a", 0, 0, 0], ["Se", "4c", 0, 0.9412, 0.25], ["Se", "8f", 0, 0.3804, 0.5387]], "relaxed_in": "r²SCAN+rVV10", "starting_structure": "a guess, made by putting other elements into another crystal's structure, and relaxing or resizing it with learned potentials"}, "values": {"mean_charges_e": {"Cs": 0.8, "Ag": 0.19, "Pu": 1.8, "Se": -0.93}, "charges_of_unlike_sites_e": {"Se1": -0.89, "Se2": -0.95}, "mean_basin_volumes_Å3": {"Cs": 37.0, "Ag": 20.6, "Pu": 20.0, "Se": 33.9}}, "ground_state": {"method": "r²SCAN+rVV10", "program": "our DFT code", "energy_above_hull_meV_per_atom": 0, "magnetic_order": "antiferromagnetic", "kind_of_order_is_decided_in_this_method": false}, "notes_on_the_results": {"notes": ["The remaining notes are on the crystal's structure and ground state.", "The ground state's moments on plutonium are the spins alone, without the orbital moments that spin–orbit coupling brings. The real moments on plutonium, and their order, may be quite different, or they may vanish.", "The magnetic order is undecided, since the lowest states are too close to rank with confidence.", "The ground state's band edges weren't searched for again with spin–orbit coupling, so its gap with that may be too wide."]}, "run_times": {"this_property": ["Our DFT code, r²SCAN+rVV10 single point with Bader charges (24 atoms, 60 k-points, spin-polarised): 2.3 min on 16 vCPUs (Intel Xeon)."]}}